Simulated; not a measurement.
{"material": "P2₁/m HfTe₃(10-1) on P4₂/mnm ZnF₂(100)", "family": "metals on semiconductors and insulators", "design": {"substrate": "ZnF2", "film": "HfTe3", "fit": 1}, "method": "One abrupt interface between two stoichiometric slabs in vacuum, at 0 K, with the film strained to the substrate. Indices are on the axes of each space group's standard setting. Each crystal was relaxed beforehand in r²SCAN+rVV10 in VASP. The learned potential PET-MAD ranked its faces and endings, and with D3 chose the arrangement, and but for magnetic metals and some other magnets set the film's thinning and inner displacements and each slab's far face, which DFT holds as they are. r²SCAN+rVV10 in our DFT code (PAW, 480 eV, dipole correction) relaxed up to 6 Å on each side of the interface, and the same atoms of each slab alone, for up to three pairs of endings. The values are those of the pair with the highest work of separation less the cost of its two cuts, which is the potential's less what the bare slabs gain in DFT. Band edges are those of the unstrained bulk crystals in HSE06, plus any spin–orbit shift from r²SCAN in VASP, lined up by the atoms' potentials in each slab's middle, and followed to the interface along any field there.", "check_against_measurements": {"summary": "The barriers were compared with published measurements on 249 pairs, whatever face was measured and with a pair's two barriers related by its measured gap, and were 0.45 eV off for electrons and 0.53 for holes (root mean square), with the largest misses on wide gaps. Their differences between two substrates under one metal beat predicting none, though for electrons only narrowly without the gaps of over 5 eV, but those between two metals on one substrate didn't: they were 0.44 eV off against 0.38, though 70% of those measured at 0.2 eV or more had the right sign. The works were compared with those of 62 pairs, mostly from liquid drops on ceramics or glass and then raised by 28% (the median by which the solid metals' calculated surface energies exceed their liquids' measured surface tensions), and were 0.76 J/m² too high on average, most of all on nitrides, SiC and diamond, and their differences were worse than predicting none (1.04 against 0.54 J/m²). The dipole is unchecked. Where two metals' barriers were calculated to differ by 0.65 eV or more, the measured difference was typically a third of that, so a ranking of metals is the calculation's, and may not hold in real contacts. The 25 electron barriers that were calculated at 0.6 eV or less, with 1.5 eV or more for holes, were 0.5 eV too low on average. About a fifth of the library was added after this comparison: most of its magnets, ordered alloys and semimetals, every crystal of over 24 atoms, and those with Pr, Nd or a noble gas. Eleven electron barriers with those metals, seven of them Cr's, were then 0.77 eV off, or 0.43 without Cr on BN, which was 2.2 eV too low. Three more were stopped unfinished.", "properties": {"electron barrier": {"bar": "missed, with an error in a change of substrate of 0.63 eV, against a bar of 0.40 and 1.31 for predicting no change", "least_change_taken_as_resolved": "0.65 eV"}, "hole barrier": {"bar": "missed, with an error in a change of substrate of 0.80 eV, against a bar of 0.40 and 1.71 for predicting no change", "least_change_taken_as_resolved": "0.8 eV"}}, "failed": {"a barrier's change between two metals on one substrate": "an error of 0.44 eV, against a bar of 0.40 and 0.38 for predicting no change", "work of separation": "an error in a change of 1.04 J/m², against a bar of 0.45 and 0.54 for predicting no change"}}, "known_limit": "Against measurements of liquid metals on crystals with a gap, this method's works of separation did worse than predicting no change. They are those of ideal, clean faces, and can be many times the measured ones, above all on diamond, SiC and nitrides.", "warnings": ["Nothing tests how far the two crystals would react in time, or whether this interface could be grown. Other faces, endings or oxygen contents can give very different values."], "caution": "Some of these results are doubtful; see the notes after them.", "substrate": {"formula": "ZnF2", "space_group": "P4_2/mnm", "lattice_lengths_A": [4.683, 4.683, 3.132], "face": "(100)", "cells_in_the_ending": 1, "outer_planes_before_relaxing": "F, Zn at 0.9 Å, F at 1.8 Å, F at 2.3 Å", "on_the_relaxed_bare_face": "each element's outermost atom lies at a depth of 0.0 Å for F and 1.0 Å for Zn", "hse06_gap_eV": 6.15, "r2scan_rvv10_gap_without_spin_orbit_coupling_eV": 4.2, "spin_orbit_coupling_included": true, "bare_ionisation_energy_eV": 10.45, "bare_electron_affinity_eV": 4.29}, "film": {"formula": "HfTe3", "space_group": "P2_1/m", "lattice_lengths_A": [5.902, 3.93, 10.174], "face": "(10-1)", "cells_in_the_ending": 1, "outer_planes_before_relaxing": "Te₃, Hf at 0.9 Å, Hf at 2.2 Å, Te₃ at 2.9 Å", "on_the_relaxed_bare_face": "each element's outermost atom lies at a depth of 0.0 Å for Te and 1.1 Å for Hf", "note": "The lattice lengths are the unstrained crystal's, and the bare levels the strained film's.", "bare_work_function_eV": 4.68}, "fit": "2 cells of HfTe₃(10-1) on 6 of ZnF₂(100), with [010] along [01-2], in 88.0 Å² and 192 atoms; the film is strained by +3.8% and −2.2% in the plane and +0.0% along its normal", "values": {"electron_barrier_eV": 0.86, "hole_barrier_eV": 5.3, "work_of_separation_J_per_m2": 0.32, "shortest_distance_across_A": 2.11, "interface_dipole_eV": -0.47}, "standard_errors": {}, "definitions": {"electron_barrier_eV": "The substrate's conduction edge less the Fermi level.", "hole_barrier_eV": "The Fermi level less the substrate's valence edge.", "work_of_separation_J_per_m2": "The energy to part the interface into two relaxed slabs, with the film still strained.", "shortest_distance_across_A": "The shortest distance between an atom of the substrate and one of the film.", "interface_dipole_eV": "How far joining raises the film's levels against the substrate's, from where a common vacuum level puts them."}, "search": ["the learned potential PET-MAD, with D3's dispersion, relaxed 32 placings of 2 pairs of endings, and has a work of separation of 0.42 J/m² for this one", "ZnF₂ ends, before relaxing and in one cell of its face, in F, Zn at 0.9 Å, F at 1.8 Å, F at 2.3 Å", "HfTe₃ ends, before relaxing and in one cell of its face, in Te₃, Hf at 0.9 Å, Hf at 2.2 Å, Te₃ at 2.9 Å"], "other_endings": ["in the same DFT with HfTe₃ ending in Te, Hf at 2.0 Å, Te₂ at 2.7 Å (the cut goes through a plane of Te₃, and leaves it partly filled, with Te), which ranks 0.20 J/m² behind: electron barrier 1.04 eV, hole barrier 5.11 eV, dipole −0.76 eV and work of separation 0.16 J/m², with a bare work function of 4.57 eV for HfTe₃ and Te–F nearest across (its joined cell's furthest atom, of Te, moved 1.09 Å)"], "bonding": "shortest distance across 2.11 Å (Hf–F, the film's atom first); contacts within 1.17 times their covalent radii and 0.7 Å of both atoms' shortest: Hf–F 1.1 per nm² at 2.11 Å, Te–Zn 1.1 per nm² at 2.68 Å", "structure": {"cell_A": [[6.264, 4.683, 0.0], [-6.264, 9.366, 0.0], [0.0, 0.0, 48.0]], "symbols": "F Zn F F Zn F F Zn F F Zn F F Zn F F Zn F F Zn F F Zn F F Zn F F Zn F F Zn F F Zn F F Zn F F Zn F F Zn F F Zn F F Zn F F Zn F F Zn F F Zn F F Zn F F Zn F F Zn F F Zn F F Zn F F Zn F F Zn F F Zn F F Zn F F Zn F F Zn F F Zn F F Zn F F Zn F F Zn F F Zn F F Zn F F Zn F F Zn F F Zn F F Zn F F Zn F F Zn F F Zn F F Zn F F Zn F F Zn F F Zn F Te Te Te Hf Hf Te Te Te Te Te Te Hf Hf Te Te Te Te Te Te Hf Hf Te Te Te Te Te Te Hf Hf Te Te Te Te Te Te Hf Hf Te Te Te Te Te Te Hf Hf Te Te Te", "substrate_atoms": 144, "positions_from_the_learned_potential_A": [[-3.14, 6.41, 6.9], [-1.57, 6.99, 7.87], [-3.13, 8.05, 8.75], [-1.56, 5.66, 9.36], [-3.13, 4.69, 10.25], [-1.56, 8.43, 11.15], [-3.13, 6.09, 11.69], [-1.57, 7.02, 12.59], [-3.13, 7.95, 13.52], [-1.57, 5.61, 14.01], [3.13, 9.37, 14.94], [-1.57, 8.44, 15.86], [-3.13, 6.1, 16.35], [-1.57, 7.02, 17.28], [-3.13, 7.95, 18.2], [-1.57, 5.61, 18.69], [3.13, 9.37, 19.62], [-1.56, 8.44, 20.51], [-3.17, 6.05, 21.11], [-1.58, 7.03, 21.89], [-3.1, 8.05, 22.76], [-1.61, 5.76, 23.45], [3.1, 9.36, 24.2], [-1.5, 8.58, 25.18], [-3.14, 11.09, 6.9], [-1.57, 11.67, 7.87], [3.13, 3.37, 8.75], [-1.56, 10.34, 9.36], [-3.13, 9.37, 10.25], [4.7, 3.75, 11.15], [-3.13, 10.78, 11.69], [-1.57, 11.71, 12.59], [3.13, 3.26, 13.52], [-1.57, 10.29, 14.01], [-3.13, 9.37, 14.94], [4.7, 3.76, 15.86], [-3.13, 10.78, 16.35], [-1.57, 11.71, 17.28], [3.13, 3.26, 18.2], [-1.57, 10.29, 18.69], [-3.13, 9.37, 19.62], [4.7, 3.77, 20.57], [-3.1, 10.74, 21.16], [-1.53, 11.77, 22.0], [3.15, 3.34, 22.91], [-1.5, 10.51, 23.57], [-3.02, 9.38, 24.21], [3.29, 5.38, 26.1], [-0.0, 1.72, 6.9], [1.56, 2.31, 7.87], [-0.0, 3.37, 8.75], [-4.7, 10.34, 9.36], [0.0, 0.01, 10.25], [1.57, 3.75, 11.15], [-0.0, 1.41, 11.69], [1.57, 2.34, 12.59], [0.0, 3.26, 13.52], [-4.7, 10.29, 14.01], [0.0, 0.0, 14.94], [1.57, 3.76, 15.86], [0.0, 1.42, 16.35], [1.57, 2.34, 17.28], [0.0, 3.26, 18.2], [-4.7, 10.29, 18.69], [0.0, 0.0, 19.62], [1.57, 3.74, 20.56], [0.01, 1.32, 21.15], [1.58, 2.33, 21.97], [-0.06, 3.25, 22.8], [-4.66, 10.46, 23.59], [-6.11, 9.39, 24.54], [1.39, 3.8, 25.05], [-0.0, 6.41, 6.9], [1.56, 6.99, 7.87], [-0.0, 8.05, 8.75], [1.57, 5.66, 9.36], [0.0, 4.69, 10.25], [1.57, 8.43, 11.15], [-0.0, 6.09, 11.69], [1.57, 7.02, 12.59], [-0.0, 7.95, 13.52], [1.57, 5.61, 14.01], [0.0, 4.68, 14.94], [1.57, 8.44, 15.86], [-0.0, 6.1, 16.35], [1.57, 7.02, 17.28], [-0.0, 7.95, 18.2], [1.57, 5.61, 18.69], [0.0, 4.68, 19.62], [1.57, 8.43, 20.53], [-0.0, 6.05, 21.1], [1.55, 7.04, 21.92], [-0.01, 8.04, 22.79], [1.45, 5.81, 23.5], [-0.09, 4.65, 24.17], [1.62, 8.61, 25.23], [-0.0, 11.09, 6.9], [1.56, 11.67, 7.87], [-0.0, 12.74, 8.75], [1.57, 10.34, 9.36], [0.0, 9.37, 10.25], [-4.7, 8.43, 11.15], [-0.0, 10.78, 11.69], [1.57, 11.71, 12.59], [0.0, 12.63, 13.52], [1.57, 10.29, 14.01], [0.0, 9.37, 14.94], [-4.7, 8.44, 15.86], [-0.0, 10.78, 16.35], [1.57, 11.71, 17.28], [0.0, 12.63, 18.2], [1.57, 10.29, 18.69], [0.0, 9.37, 19.62], [-4.7, 8.46, 20.56], [0.0, 10.78, 21.13], [-4.72, 7.09, 21.98], [0.01, 12.74, 23.03], [1.55, 10.44, 23.51], [0.06, 9.3, 24.31], [-4.44, 8.45, 25.15], [3.13, 6.41, 6.9], [4.7, 6.99, 7.87], [3.13, 8.05, 8.75], [4.7, 5.66, 9.36], [3.13, 4.69, 10.25], [-1.56, 3.75, 11.15], [3.13, 6.09, 11.69], [4.7, 7.02, 12.59], [3.13, 7.95, 13.52], [4.7, 5.61, 14.01], [3.13, 4.68, 14.94], [-1.57, 3.76, 15.86], [3.13, 6.1, 16.35], [4.7, 7.02, 17.28], [3.13, 7.95, 18.2], [4.7, 5.61, 18.69], [3.13, 4.68, 19.62], [-1.58, 3.72, 20.54], [3.13, 5.99, 21.17], [4.7, 6.94, 21.95], [3.16, 7.91, 22.86], [4.74, 5.54, 23.73], [2.97, 4.74, 24.28], [-1.63, 4.01, 25.2], [1.0, 8.76, 41.1], [-2.34, 10.05, 40.93], [3.26, 5.7, 41.09], [0.54, 6.08, 40.05], [-0.27, 10.54, 38.93], [-3.11, 11.1, 38.47], [2.88, 6.2, 38.3], [-0.66, 7.78, 37.96], [-0.34, 10.7, 35.83], [2.51, 2.81, 35.56], [2.06, 7.33, 35.53], [-0.73, 7.9, 34.95], [-1.62, 12.6, 33.58], [1.85, 3.81, 33.01], [1.4, 8.31, 32.96], [-2.01, 9.8, 32.7], [4.55, 3.4, 30.47], [1.06, 4.99, 30.19], [0.75, 9.43, 30.0], [-2.11, 9.99, 29.57], [3.29, 5.17, 28.16], [0.47, 5.66, 27.55], [-0.07, 10.52, 27.56], [2.88, 2.35, 27.43], [-2.13, 6.41, 41.1], [0.79, 12.39, 40.93], [0.12, 3.36, 41.09], [3.67, 8.42, 40.05], [-3.4, 8.19, 38.93], [0.02, 13.44, 38.47], [-0.25, 3.86, 38.3], [2.47, 10.12, 37.96], [-3.48, 8.36, 35.83], [5.64, 5.15, 35.56], [-1.07, 4.99, 35.53], [2.4, 10.24, 34.95], [-4.75, 10.26, 33.58], [4.98, 6.15, 33.01], [-1.73, 5.97, 32.96], [1.12, 12.14, 32.7], [-4.85, 10.42, 30.53], [4.17, 7.14, 30.2], [-2.42, 7.13, 30.17], [1.02, 12.33, 29.56], [0.2, 2.85, 28.44], [3.74, 8.12, 27.67], [-3.09, 7.95, 27.65], [6.08, 4.83, 27.3]], "relaxed_positions_A": [[-3.14, 6.41, 6.9], [-1.57, 6.99, 7.87], [-3.13, 8.05, 8.75], [-1.56, 5.66, 9.36], [-3.13, 4.69, 10.25], [-1.56, 8.43, 11.15], [-3.13, 6.09, 11.69], [-1.57, 7.02, 12.59], [-3.13, 7.95, 13.52], [-1.57, 5.61, 14.01], [3.13, 9.37, 14.94], [-1.57, 8.44, 15.86], [-3.13, 6.1, 16.35], [-1.57, 7.02, 17.28], [-3.13, 7.95, 18.2], [-1.57, 5.61, 18.69], [3.13, 9.37, 19.62], [-1.56, 8.41, 20.45], [-3.16, 6.06, 21.1], [-1.58, 7.06, 21.91], [-3.1, 8.13, 22.67], [-1.62, 5.81, 23.47], [3.1, 9.34, 24.17], [-1.52, 8.51, 25.07], [-3.14, 11.09, 6.9], [-1.57, 11.67, 7.87], [3.13, 3.37, 8.75], [-1.56, 10.34, 9.36], [-3.13, 9.37, 10.25], [4.7, 3.75, 11.15], [-3.13, 10.78, 11.69], [-1.57, 11.71, 12.59], [3.13, 3.26, 13.52], [-1.57, 10.29, 14.01], [-3.13, 9.37, 14.94], [4.7, 3.76, 15.86], [-3.13, 10.78, 16.35], [-1.57, 11.71, 17.28], [3.13, 3.26, 18.2], [-1.57, 10.29, 18.69], [-3.13, 9.37, 19.62], [4.7, 3.74, 20.53], [-3.1, 10.75, 21.12], [-1.53, 11.76, 21.99], [3.15, 3.36, 22.83], [-1.5, 10.53, 23.57], [-3.04, 9.41, 24.23], [3.34, 5.35, 25.99], [-0.0, 1.72, 6.9], [1.56, 2.31, 7.87], [-0.0, 3.37, 8.75], [-4.7, 10.34, 9.36], [0.0, 0.01, 10.25], [1.57, 3.75, 11.15], [-0.0, 1.41, 11.69], [1.57, 2.34, 12.59], [0.0, 3.26, 13.52], [-4.7, 10.29, 14.01], [0.0, 0.0, 14.94], [1.57, 3.76, 15.86], [0.0, 1.42, 16.35], [1.57, 2.34, 17.28], [0.0, 3.26, 18.2], [-4.7, 10.29, 18.69], [0.0, 0.0, 19.62], [1.57, 3.72, 20.51], [0.02, 1.33, 21.1], [1.58, 2.34, 21.98], [-0.06, 3.32, 22.69], [-4.68, 10.47, 23.55], [-6.13, 9.39, 24.55], [1.39, 3.75, 24.92], [-0.0, 6.41, 6.9], [1.56, 6.99, 7.87], [-0.0, 8.05, 8.75], [1.57, 5.66, 9.36], [0.0, 4.69, 10.25], [1.57, 8.43, 11.15], [-0.0, 6.09, 11.69], [1.57, 7.02, 12.59], [0.0, 7.95, 13.52], [1.57, 5.61, 14.01], [0.0, 4.68, 14.94], [1.57, 8.44, 15.86], [0.0, 6.1, 16.35], [1.57, 7.02, 17.28], [0.0, 7.95, 18.2], [1.57, 5.61, 18.69], [0.0, 4.68, 19.62], [1.56, 8.4, 20.47], [-0.02, 6.06, 21.07], [1.54, 7.06, 21.92], [-0.01, 8.1, 22.73], [1.44, 5.83, 23.48], [-0.1, 4.65, 24.15], [1.64, 8.53, 25.14], [-0.0, 11.09, 6.9], [1.56, 11.67, 7.87], [-0.0, 12.74, 8.75], [1.57, 10.34, 9.36], [0.0, 9.37, 10.25], [-4.7, 8.43, 11.15], [-0.0, 10.78, 11.69], [1.57, 11.71, 12.59], [0.0, 12.63, 13.52], [1.57, 10.29, 14.01], [0.0, 9.37, 14.94], [-4.7, 8.44, 15.86], [0.0, 10.78, 16.35], [1.57, 11.71, 17.28], [0.0, 12.63, 18.2], [1.57, 10.29, 18.69], [0.0, 9.37, 19.62], [-4.71, 8.42, 20.51], [0.01, 10.78, 21.1], [-4.72, 7.11, 22.01], [-0.01, 12.77, 22.95], [1.56, 10.46, 23.5], [0.05, 9.31, 24.34], [-4.46, 8.38, 25.02], [3.13, 6.41, 6.9], [4.7, 6.99, 7.87], [3.13, 8.05, 8.75], [4.7, 5.66, 9.36], [3.13, 4.69, 10.25], [-1.56, 3.75, 11.15], [3.13, 6.09, 11.69], [4.7, 7.02, 12.59], [3.13, 7.95, 13.52], [4.7, 5.61, 14.01], [3.13, 4.68, 14.94], [-1.57, 3.76, 15.86], [3.13, 6.1, 16.35], [4.7, 7.02, 17.28], [3.13, 7.95, 18.2], [4.7, 5.61, 18.69], [3.13, 4.68, 19.62], [-1.58, 3.69, 20.48], [3.11, 6.0, 21.12], [4.7, 6.92, 21.96], [3.15, 7.98, 22.74], [4.72, 5.57, 23.58], [2.97, 4.73, 24.23], [-1.63, 3.89, 25.06], [1.05, 8.67, 41.04], [-2.3, 9.96, 40.86], [3.3, 5.61, 41.03], [0.59, 5.99, 39.99], [-0.22, 10.45, 38.86], [-3.06, 11.01, 38.4], [2.93, 6.11, 38.24], [-0.61, 7.7, 37.89], [-0.3, 10.61, 35.77], [2.56, 2.73, 35.5], [2.11, 7.24, 35.46], [-0.68, 7.81, 34.88], [-1.57, 12.52, 33.52], [1.89, 3.72, 32.95], [1.45, 8.23, 32.9], [-1.96, 9.72, 32.64], [4.57, 3.32, 30.36], [1.06, 4.9, 30.08], [0.75, 9.36, 29.9], [-2.1, 9.93, 29.47], [3.31, 5.12, 28.09], [0.51, 5.6, 27.46], [-0.05, 10.45, 27.47], [2.89, 2.29, 27.24], [-2.08, 6.33, 41.04], [0.84, 12.3, 40.86], [0.17, 3.27, 41.03], [3.72, 8.33, 39.99], [-3.35, 8.11, 38.86], [0.07, 13.36, 38.4], [-0.2, 3.77, 38.24], [2.52, 10.04, 37.89], [-3.43, 8.27, 35.77], [5.69, 5.07, 35.5], [-1.02, 4.9, 35.46], [2.45, 10.15, 34.88], [-4.71, 10.17, 33.52], [5.03, 6.07, 32.95], [-1.68, 5.88, 32.9], [1.17, 12.06, 32.64], [-4.81, 10.34, 30.43], [4.19, 7.1, 30.11], [-2.39, 7.06, 30.05], [1.05, 12.26, 29.51], [0.25, 2.75, 28.33], [3.76, 8.05, 27.59], [-3.09, 7.89, 27.54], [6.06, 4.75, 27.21]], "largest_force_eV_per_A": 0.051}, "notes_on_the_results": {"warnings": ["The joined cell has rearranged, moving an atom of F in ZnF₂ by 2.2 Å, and another search could end elsewhere.", "The crystals have begun to react or mix, and the values include that. These atoms have lost at least half of their shortest bonds to their own crystal, and are bonded to the other: 1 F of ZnF₂ (from Zn to Hf)."]}, "run_times": ["structure search with the learned potential PET-MAD and D3 (192 atoms): 469 s on 16 vCPUs (AMD EPYC).", "r²SCAN+rVV10 potentials and edges of a bulk crystal in our DFT code (6 atoms): 5 s on 16 vCPUs (AMD EPYC).", "HSE06 band edges of a bulk crystal in our DFT code (6 atoms): 7 s on 16 vCPUs (AMD EPYC).", "r²SCAN+rVV10 relaxation of a slab in our DFT code, 5 runs (48 to 192 atoms): 81 to 723 s each on 16 vCPUs (AMD EPYC).", "r²SCAN+rVV10 single point of a slab in our DFT code, 2 runs (192 atoms): 220 to 310 s each on 60 vCPUs (AMD EPYC, Intel Xeon).", "r²SCAN+rVV10 single point of a slab in our DFT code, 3 runs (48 to 144 atoms): 79 to 178 s each on 16 vCPUs (AMD EPYC, Intel Xeon)."]}